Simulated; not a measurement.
{"reaction": "SiH2I2 + HCOOH → SiHI2OCHO + H2", "what": "Protolysis in the gas: the HCOO of HCOOH takes the place of H on Si, and that leaves with its H.", "about": "One reaction of two uncharged molecules in the gas. The first is a precursor for atomic layer or chemical vapour deposition, a fragment of one or the product of its earlier exchanges, and the other a co-reactant, etchant, by-product or radical that it may meet. Such reactions run where doses overlap, and are only analogues of those on a surface. The reaction was listed by rule, so the same pair may react faster in another way, and its molecules may never have been made. Each is taken as a monomer, though some, such as BH3 and many of Al's, dimerise. Formulas show which atoms are joined, and no multiple bonds.", "method": {"program": "PySCF 2.15.1, in Gaussian basis sets with density fitting. Elements beyond Kr have scalar-relativistic core potentials, and lighter ones no relativity.", "search": "The learned potential OrbMol-v2 searched each molecule's shapes, conformers and spins. It sought the path from random guesses with the bonds half made, and by drawing the free molecules together, and followed each saddle down on both sides. Isomers of one complex are taken to interconvert freely.", "structures": "The lowest few forms of each molecule and the lowest path's saddles were relaxed in ωB97X-D3(BJ), in def2-TZVP with def2-SVP on C and H. So were that path's intermediates, and the reactants' complex and the deepest one where the potential binds them by over 34 kJ/mol, in one whole spin. That functional also gave the harmonic vibrations (by finite differences), the dipoles, the Mayer bond orders and the Hirshfeld charges, whose free atoms are spherical, spin-restricted Hartree–Fock ones.", "energies": "Single points on those structures in def2-TZVPD, with no counterpoise correction. ωB97M-V is the main method, and each molecule has the spin that is lowest in it. Open shells are unrestricted, and so is a singlet saddle, pair's complex or molecule with a partly filled d shell, where ωB97X-D3(BJ) finds that lower. Those states were tested for stability only in that functional, from which the others start. The d⁰ molecules of Cr, Ru and Os were tested too, unless a doubt says otherwise, but are taken as open shells only where all four functionals prefer that by 8 kJ/mol or more, since exact exchange favours it. Other singlet molecules are restricted and untested. r²SCAN has no exact exchange, and usually puts barriers too low. Spin–orbit coupling is left out, but for the levels of free O, OH and halogen atoms, which are from separate first-order PBE0 runs in our DFT code.", "CCSD(T)": "On restricted Hartree–Fock orbitals with a frozen core, in def2-TZVPP, plus MP2's change on going to def2-QZVPP. It isn't extrapolated to a complete basis. Transition metals' outer s and p shells, and the d shells of Ga to Br and In to I, are correlated in these valence bases with no counterpoise correction, which overbinds their saddles and complexes (by up to 26 kJ/mol, or 39%, in a few tests in MP2).", "thermal_terms": "Ideal gases at 1 bar, of rigid rotors with unscaled harmonic vibrations, each in one conformer. The entropy of modes under about 100 cm⁻¹ is damped by Grimme's formula. All the methods share these terms.", "rates": "Transition-state theory from the free reactants over each saddle, with Eckart's tunnelling. That is in series with their meeting, as hard spheres 5 Å across, and with the products' parting, by detailed balance with such a meeting (or for a single product, with its falling apart at kT/h). They're forward rates, in the limit of high pressure, with any complex in a steady state. An error of 10 kJ/mol changes one eightfold at 300 °C. The shared entropies' error can be tenfold too, and isn't in the spread."}, "known_errors": ["Against measurements on small molecules, ωB97M-V missed three of our five marks. Its reaction enthalpies are off by 7 kJ/mol on average (8%) in 27 cases with no transition metal, which passed, and by 20 (24%) in 14 with one, which missed. Its 16 rates of abstraction are off threefold on average, which passed. Its 12 other rates are off twentyfold, and their changes between like cases by 106%, which missed. The worst are its only two of transition metals: Ti(NMe2)4 with NH3 is ten million times too slow, for no known reason, and Fe(CO)4 with H2, which changes spin, 20,000 times too fast. Its 20 activation energies are off by 7 kJ/mol (42%), which missed. In that order CCSD(T), which lacks that Ti case, is off by 6%, 16%, elevenfold, eightfold and 21%. Four more cases have no calculated rate. Nearly all the rates are of silanes and germanes, and none is of Mo, W, Ru, Rh or Ir, nor of an exchange between centres, a silylation, an addition to an oxo or a transfer of O.", "In 47 random cases with a rate, most of them small, a separate search from other random starts gave one over ten times higher in 1 (2%), by 300,000 times, and over ten times lower in 2.", "DFT refines only the potential's lowest saddle for a stage, unless that fails. "], "molecules": {"SiH2I2": {"spin": "singlet", "reacting_bonds": ["Si–H 1.48 Å, order 0.94"], "charges_e": ["Si +0.24"], "dipole_D": 0.84, "symmetry_number": 2}, "HCOOH": {"spin": "singlet", "reacting_bonds": ["H–O 0.97 Å, order 0.95"], "dipole_D": 1.52, "symmetry_number": 1}, "SiHI2OCHO": {"spin": "singlet", "reacting_bonds": ["Si–O 1.67 Å, order 1.07; summed over that group's 2 donor atoms, 1.13"], "charges_e": ["Si +0.32"], "dipole_D": 1.81, "symmetry_number": 1}, "H2": {"spin": "singlet", "reacting_bonds": ["H–H 0.76 Å, order 1.00"], "dipole_D": 0.0, "symmetry_number": 2}}, "reaction_enthalpy_at_298_K_kJ_mol": {"ωB97M-V": -71.1, "PW6B95-D3(BJ)": -69.9, "PBE0-D3(BJ)": -61.4, "r²SCAN-D4": -73.4, "CCSD(T)": -72.5, "range": "12.0 kJ/mol, 17% of their mean size", "signs": "agree"}, "of_which_zero_point_kJ_mol": -19.1, "reaction_entropy_at_298_K_J_mol_K": -47.6, "ωB97M-V_reaction_free_energy_at_1_bar_kJ_mol": {"100 °C": -52.9, "200 °C": -48.0, "300 °C": -43.4, "400 °C": -39.0}, "paths": [{"whole_spin": "singlet", "tries": 192, "path": "The lowest found. A lower one may exist.", "stages": [{"saddle_between": "the reactants' complex and the products' complex, by descents in DFT", "imaginary_mode_cm-1": "1070i", "enthalpy_over_the_free_reactants_at_298_K_kJ_mol": {"ωB97M-V": 90.3, "PW6B95-D3(BJ)": 85.4, "PBE0-D3(BJ)": 74.4, "r²SCAN-D4": 65.5, "CCSD(T)": 93.2, "range": "27.7 kJ/mol, 34% of their mean size", "signs": "agree"}, "of_which_zero_point_kJ_mol": -3.1, "entropy_at_298_K_J_mol_K": -171.4, "parting": ["Si–H 1.65 Å, order 0.50", "H–O 1.20 Å, order 0.46"], "forming": ["Si–O 1.80 Å, order 0.80; summed over that group's 2 donor atoms, 0.84", "H–H 1.01 Å, order 0.41"], "other_bonds_between_the_two": ["Si–H 2.26 Å, order 0.13"], "charge_on_the_first_reactants_atoms_e": -0.15, "structure_Å": "I 0.00 0.00 0.00; Si 2.17 0.32 -1.09; H 2.74 -1.00 -0.75; H 1.54 1.77 -1.55; I 3.99 1.67 -0.15; O 2.30 -0.12 -2.83; C 1.97 0.60 -3.83; H 2.12 0.16 -4.83; O 1.50 1.76 -3.74; H 1.47 1.90 -2.55"}]}], "rates": {"°C": [100, 200, 300, 400], "log10_rate_constant_cm3_per_molecule_and_s": {"ωB97M-V": [-27.7, -25.1, -23.3, -22.1], "PW6B95-D3(BJ)": [-27.0, -24.6, -22.9, -21.7], "PBE0-D3(BJ)": [-25.5, -23.3, -21.9, -20.8], "r²SCAN-D4": [-24.3, -22.4, -21.1, -20.2], "CCSD(T)": [-28.1, -25.4, -23.6, -22.3], "range": [3.8, 3.0, 2.5, 2.1]}, "ωB97M-V_log10_chance_per_collision": [-18.3, -15.7, -14.0, -12.8], "ωB97M-V_limited_at_300_°C_by": "a saddle", "ωB97M-V_tunnelling_factor_at_the_highest_saddle": [2.3, 1.6, 1.4, 1.3]}, "run_times": ["search over shapes, conformers and spins, with the learned potential OrbMol-v2, 4 runs (2 to 8 atoms): 12 to 33 s each on 4 vCPUs (AMD EPYC, Intel Xeon).", "ωB97X-D3(BJ) relaxations and vibrations, and single points in four functionals, in PySCF, 3 runs (2 to 5 atoms): 8 to 118 s each on 4 vCPUs (AMD EPYC).", "ωB97X-D3(BJ) relaxations and vibrations, and single points in four functionals, in PySCF (8 atoms): 543 s on 8 vCPUs (AMD EPYC).", "search for a reaction's path, with the learned potential OrbMol-v2, 2 runs (10 atoms): 325 to 361 s each on 16 vCPUs (AMD EPYC).", "ωB97X-D3(BJ) saddle search and vibrations, and single points in four functionals, in PySCF (10 atoms): 1,753 s on 8 vCPUs (Intel Xeon).", "CCSD(T) in a triple-zeta basis, and MP2 in that and a quadruple-zeta one, in PySCF, 2 runs (8 to 10 atoms): 619 to 1,221 s each on 16 vCPUs (AMD EPYC, Intel Xeon).", "CCSD(T) in a triple-zeta basis, and MP2 in that and a quadruple-zeta one, in PySCF (5 atoms): 122 s on 8 vCPUs (AMD EPYC).", "CCSD(T) in a triple-zeta basis, and MP2 in that and a quadruple-zeta one, in PySCF, 2 runs (2 to 5 atoms): 4 to 26 s each on 4 vCPUs (AMD EPYC)."]}